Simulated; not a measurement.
{"title": "Native point defects in VSi2", "crystal": {"formula": "VSi2", "structure": "C40", "space group": "P6_222 (180)", "r²SCAN conventional cell's edges in Å, and its angles": [4.53, 4.53, 6.326, 90.0, 90.0, 120.0]}, "method": "Plane-wave PAW DFT in our DFT code, in a periodic cell of 162 sites, at the perfect crystal's lattice at 0 K, with no spin–orbit coupling or zero-point energy. The learned potential PET-MAD proposed the starting structures, and gives none of the values. Structures and vibrations are r²SCAN's, without spin, with 0.25 eV of Gaussian smearing and k-points about 0.25 Å⁻¹ apart. Energies are single points on an interpolated mesh that is three times as fine, extrapolated from 0.15 eV of smearing to none, each with a search for lower electronic and magnetic states at 0.27 Å⁻¹. PBEsol and RPBE take those structures, scaled to their own volumes of the crystal. The smooth cutoff's middle is 390 eV in r²SCAN and 360 eV in the others. Each energy is corrected to zero pressure, by r²SCAN's stress and bulk modulus.", "lab_check": "This method missed its lab check. The main method differed from the measured values of 12 energies of vacancies' formation and migration by 12% on average; 5 elements' activation energies of self-diffusion by 3% on average; 5 elements' diffusion coefficients at high temperatures by a factor of 6.9 on average (all too low); 7 tracers' activation energies in compounds by 27% on average (5 too high); and 4 tracers' diffusion coefficients in compounds by a factor of 110 on average (all too low). Those are in Al, Co, Cu, Mo, MoSi2, Ni2Si, Ni3Al, NiAl, TiAl and W, and we found no firm value for Ru, Rh or Ir. Only the compounds' tracers were outside our limits. Compounds were taken as exactly stoichiometric, though a slight excess of one element can move their energies by more than these misses.", "our_tests": "In r²SCAN, in five or six crystals of high symmetry, cells of over twice the size moved 24 single defects' formation energies by 2% on average (0.13 eV at most), and 10 vacancies' barriers by 2% (0.08 eV). One of those cells' 9 searches for an interstitial missed its lowest form, by 0.2 eV. Denser k-points moved such energies by under 1% on average, and prefactors by up to threefold. A second search, on another potential, repeated 20 of 20 defects' barriers, and VASP's single points differed on 13 by under 1% on average (0.04 eV at most). A search can still miss a lower form or route. ", "about": "Defects are dilute and in equilibrium, which a real film may be far from at 400 °C or less. All methods take their entropies from r²SCAN's classical harmonic vibrations, with any under 1.0 THz raised to that, and with an even thermal expansion to first order. Electrons' and spins' entropies are left out. A compound's formation energies are effective ones: the slope of the Arrhenius plot of a defect's number at 300 °C, at a fixed composition, which is about zero for the defect that holds an excess. An excess of either element is held in solution, though a real crystal may shed it as another phase. Lengths are in Å, volumes in Å³, charges in e and moments in μB. Directions have three indices. Bader charges are rough, and are left out where the program found their basins unstable.", "search": "Each unlike site's vacancy or antisite was shaken, and an extra atom was tried in the holes and as dumbbells. DFT relaxed the lowest few of each. A compound's vacancy may fall lower by taking in an atom of the other element, which isn't sought here.", "supercell": [[0.0, 0.0, 12.6521], [13.5893, 0.0, 0.0], [-6.7947, 11.7687, 0.0]], "perfect crystal, in r²SCAN": {"Si": {"mean Bader charge": -0.44, "mean Bader volume": 13.9}, "V": {"mean Bader charge": 0.87, "mean Bader volume": 9.7}}, "sets of far-apart defects that keep the composition, eV": {"the vacancies of one formula unit": {"r²SCAN": 6.41, "PBEsol": 6.53, "RPBE": 5.76}, "one antisite of each kind": {"r²SCAN": 5.55, "PBEsol": 5.35, "RPBE": 5.12}, "V's vacancy and interstitial": {"r²SCAN": 7.79, "PBEsol": 7.69, "RPBE": 7.25}, "Si's vacancy and interstitial": {"r²SCAN": 6.72, "PBEsol": 6.86, "RPBE": 6.26}}, "defects": [{"defect": "Si vacancy", "stoichiometric": {"effective formation energy, eV": {"r²SCAN": 2.16, "PBEsol": 2.21, "RPBE": 1.92}, "log10 of its share of the sites at 400 °C": {"r²SCAN": -15.2, "PBEsol": -15.6, "RPBE": -13.5}}, "0.2 at.% more Si": {"effective formation energy, eV": {"r²SCAN": 3.2, "PBEsol": 3.27, "RPBE": 2.88}, "log10 of its share of the sites at 400 °C": {"r²SCAN": -21.3, "PBEsol": -21.7, "RPBE": -18.8}}, "0.2 at.% more V": {"effective formation energy, eV": {"r²SCAN": 1.47, "PBEsol": 1.52, "RPBE": 1.28}, "log10 of its share of the sites at 400 °C": {"r²SCAN": -11.2, "PBEsol": -11.5, "RPBE": -9.8}}, "r²SCAN relaxation volume": -2.0, "in r²SCAN": {"parts": [{"part": "Si vacancy", "neighbours": {"Si": "2 at 2.33, 1 at 2.43, 2 at 2.49, 2 at 3.02", "V": "2 at 2.55, 2 at 2.66, 1 at 2.72"}, "neighbours in the perfect cell": {"Si": "2 at 2.46, 1 at 2.55, 2 at 2.65, 2 at 3.06", "V": "2 at 2.49, 2 at 2.60, 1 at 2.65"}, "neighbours' mean Bader charges": {"Si": -0.44, "V": 0.87}}]}, "structure": {"elements, in order": "Si107V54", "positions": [[-1.1699, 3.2867, 5.2798], [1.2184, 3.2424, 1.1686], [0.1276, 1.3712, 3.1627], [3.3806, 0.6757, 5.2512], [1.1492, 0.6754, 1.0747], [2.2649, 2.6448, 9.4891], [-1.1544, 3.2812, 11.6031], [1.1574, 3.2912, 7.3906], [-0.0015, 1.278, 9.4922], [3.4188, 0.6375, 11.5889], [1.111, 0.6375, 7.3894], [0.0068, 6.5621, 3.1666], [-3.4262, 7.2079, 5.2698], [-1.1038, 7.2055, 1.0567], [-2.2668, 5.193, 3.1567], [1.1611, 4.5276, 5.245], [-1.1423, 4.5583, 1.0473], [0.0033, 6.5651, 9.4886], [-3.4224, 7.2083, 11.5972], [-1.1067, 7.2095, 7.3799], [-2.2646, 5.2011, 9.4899], [1.1574, 4.535, 11.6427], [-1.1567, 4.5657, 7.383], [-2.2619, 10.513, 3.156], [-5.6952, 11.136, 5.2768], [-3.3643, 11.1359, 1.0493], [-4.5297, 9.1078, 3.163], [-1.1062, 8.4877, 5.2677], [-3.4159, 8.4856, 1.0531], [-2.2645, 10.4914, 9.4874], [-5.691, 11.1402, 11.609], [-3.3686, 11.1402, 7.3692], [-4.5297, 9.125, 9.489], [-1.1042, 8.4832, 11.5967], [-3.4236, 8.4899, 7.3781], [6.7824, 2.6342, 3.1581], [3.3114, 3.2424, 5.1578], [5.6998, 3.2866, 1.0464], [4.4023, 1.3713, 3.1634], [7.9501, 0.6382, 5.271], [5.6235, 0.6467, 1.0775], [6.7933, 2.6457, 9.4867], [3.3725, 3.2912, 11.5876], [5.6843, 3.2813, 7.3753], [4.5314, 1.278, 9.4861], [7.9526, 0.6382, 11.5981], [5.6366, 0.6403, 7.377], [4.5229, 6.562, 3.1594], [1.1059, 7.1986, 5.2663], [3.4237, 7.1985, 1.0597], [2.2648, 5.0744, 3.163], [5.6722, 4.5583, 5.2789], [3.3688, 4.5274, 1.0812], [4.5265, 6.565, 9.4896], [1.1106, 7.1987, 11.5975], [3.4192, 7.1988, 7.3807], [2.2648, 5.1958, 9.4891], [5.6866, 4.5656, 11.5952], [3.3725, 4.5352, 7.3357], [2.2649, 10.4934, 3.1631], [-1.1739, 11.1425, 5.265], [1.1564, 11.1333, 1.0562], [0.0005, 9.1227, 3.1632], [3.4217, 8.4836, 5.272], [1.1081, 8.4835, 1.0541], [2.2649, 10.4909, 9.4892], [-1.1553, 11.1339, 11.6023], [1.1591, 11.1294, 7.3791], [0.0008, 9.1228, 9.4875], [3.4223, 8.482, 11.602], [1.1076, 8.4821, 7.3762], [11.3367, 2.6342, 3.1683], [7.8948, 3.2841, 5.269], [10.2244, 3.284, 1.0573], [9.0596, 1.2774, 3.1632], [12.4956, 0.6468, 5.2488], [10.169, 0.6381, 1.0553], [11.3259, 2.6457, 9.4917], [7.9014, 3.2865, 11.5984], [10.2179, 3.2865, 7.3799], [9.0596, 1.2771, 9.4893], [12.4826, 0.6403, 11.6014], [10.1665, 0.6383, 7.3803], [9.0596, 6.5608, 3.163], [5.6337, 7.2056, 5.2693], [7.956, 7.2079, 1.0561], [6.7966, 5.1931, 3.1694], [10.2119, 4.5643, 5.2714], [7.9073, 4.5643, 1.0547], [9.0596, 6.5701, 9.489], [5.6365, 7.2094, 11.5982], [7.9523, 7.2084, 7.3808], [6.7945, 5.2011, 9.4882], [10.2203, 4.561, 11.5992], [7.899, 4.5611, 7.3791], [6.7918, 10.513, 3.17], [3.3734, 11.1334, 5.27], [5.7036, 11.1423, 1.0611], [4.5293, 9.1226, 3.1628], [7.9458, 8.4857, 5.2728], [5.6359, 8.4876, 1.0583], [6.7943, 10.4914, 9.4908], [3.3707, 11.1294, 11.5993], [5.6851, 11.1339, 7.376], [4.529, 9.1227, 9.4907], [7.9534, 8.4898, 11.5999], [5.6339, 8.4832, 7.3814], [-1.1282, 1.961, 1.0581], [1.1052, 1.9691, 5.3295], [2.2649, -0.0713, 3.163], [-1.1261, 1.9616, 7.3783], [1.1315, 1.9636, 11.5946], [2.2649, -0.0006, 9.4891], [-3.3981, 5.8856, 1.0522], [-1.1349, 5.8848, 5.2712], [-0.0541, 3.9493, 3.1715], [-3.3979, 5.8862, 7.3812], [-1.1301, 5.8837, 11.5978], [-0.0001, 3.9241, 9.4966], [-5.6541, 9.8118, 1.0653], [-3.4054, 9.8119, 5.2606], [-2.2643, 7.8456, 3.1639], [-5.6635, 9.8061, 7.3807], [-3.396, 9.806, 11.5974], [-2.2647, 7.8463, 9.4882], [3.4246, 1.9689, 0.9966], [5.6581, 1.9611, 5.2682], [6.7904, 0.0048, 3.1647], [3.3984, 1.9636, 7.3838], [5.6559, 1.9616, 11.6001], [6.7951, -0.0008, 9.487], [1.1348, 5.8912, 1.0655], [3.3949, 5.8912, 5.2605], [4.5837, 3.9493, 3.1548], [1.1322, 5.8833, 7.3721], [3.3976, 5.8833, 11.606], [4.53, 3.9241, 9.4817], [-1.1256, 9.8055, 1.0525], [1.1289, 9.8099, 5.2704], [2.2649, 7.8299, 3.163], [-1.1317, 9.8099, 7.3761], [1.1316, 9.8078, 11.5979], [2.2649, 7.8439, 9.4891], [7.9348, 1.9629, 1.0528], [10.1843, 1.9629, 5.2736], [11.3287, 0.0048, 3.1615], [7.9291, 1.9616, 7.3802], [10.1901, 1.9616, 11.5982], [11.3241, -0.0008, 9.4914], [5.6646, 5.8847, 1.0549], [7.9279, 5.8857, 5.2739], [9.0595, 3.9188, 3.1631], [5.66, 5.8838, 7.3804], [7.9278, 5.886, 11.5969], [9.0596, 3.922, 9.4891], [3.4009, 9.8098, 1.0557], [5.6554, 9.8056, 5.2736], [6.7942, 7.8455, 3.162], [3.3982, 9.8078, 7.3804], [5.6615, 9.8099, 11.6022], [6.7945, 7.8462, 9.4899]]}}, {"defect": "V vacancy", "stoichiometric": {"effective formation energy, eV": {"r²SCAN": 2.09, "PBEsol": 2.1, "RPBE": 1.92}, "log10 of its share of the sites at 400 °C": {"r²SCAN": -14.6, "PBEsol": -14.7, "RPBE": -13.3}}, "0.2 at.% more Si": {"effective formation energy, eV": {"r²SCAN": 0.0, "PBEsol": -0.01, "RPBE": 0.0}, "log10 of its share of the sites at 400 °C": {"r²SCAN": -2.5, "PBEsol": -2.6, "RPBE": -2.5}}, "0.2 at.% more V": {"effective formation energy, eV": {"r²SCAN": 3.47, "PBEsol": 3.49, "RPBE": 3.19}, "log10 of its share of the sites at 400 °C": {"r²SCAN": -22.7, "PBEsol": -22.8, "RPBE": -20.6}}, "r²SCAN relaxation volume": -2.0, "in r²SCAN": {"parts": [{"part": "V vacancy", "neighbours": {"Si": "4 at 2.40, 4 at 2.59, 2 at 2.62", "V": "4 at 3.11"}, "neighbours in the perfect cell": {"Si": "4 at 2.49, 4 at 2.60, 2 at 2.65", "V": "4 at 3.09"}, "neighbours' mean Bader charges": {"Si": -0.34, "V": 0.85}}]}, "structure": {"elements, in order": "Si108V53", "positions": [[2.2521, 2.6482, 3.1575], [-1.1695, 3.2783, 5.2647], [1.1384, 3.2724, 1.0544], [-0.0515, 1.3594, 3.1123], [3.4174, 0.6411, 5.2694], [1.1054, 0.6521, 1.0327], [2.2618, 2.6464, 9.4836], [-1.1135, 3.1982, 11.6488], [1.1562, 3.2829, 7.3804], [-0.0106, 1.2709, 9.496], [3.4208, 0.6402, 11.5971], [1.1023, 0.6434, 7.385], [0.0001, 6.5653, 3.1637], [-3.423, 7.2048, 5.2707], [-1.1066, 7.194, 1.0593], [-2.2603, 5.1904, 3.1692], [1.1579, 4.5586, 5.2772], [-1.1475, 4.5539, 1.0759], [-0.0012, 6.5618, 9.4914], [-3.424, 7.2054, 11.5987], [-1.1065, 7.2055, 7.3825], [-2.2571, 5.1934, 9.4885], [1.1545, 4.549, 11.6034], [-1.1566, 4.5559, 7.3758], [-2.2706, 10.4964, 3.1602], [-5.6905, 11.1402, 5.2723], [-3.3825, 11.1362, 1.0494], [-4.5314, 9.1237, 3.162], [-1.1079, 8.4833, 5.271], [-3.4221, 8.4853, 1.0543], [-2.2668, 10.4905, 9.4897], [-5.6948, 11.1388, 11.5915], [-3.3727, 11.1306, 7.3783], [-4.5315, 9.1247, 9.49], [-1.1047, 8.4769, 11.6006], [-3.4233, 8.4847, 7.3803], [6.7936, 2.6405, 3.1623], [3.3722, 3.2845, 5.2691], [5.6903, 3.2843, 1.0537], [4.5308, 1.2824, 3.1623], [7.9522, 0.6384, 5.2691], [5.6341, 0.6384, 1.0537], [6.7937, 2.6451, 9.4876], [3.372, 3.2836, 11.5986], [5.6892, 3.2844, 7.3794], [4.5306, 1.2778, 9.4876], [7.9523, 0.6391, 11.5986], [5.6351, 0.6385, 7.3794], [4.5319, 6.5676, 3.1625], [1.107, 7.2077, 5.2731], [3.4246, 7.2085, 1.055], [2.2649, 5.2014, 3.1622], [5.6908, 4.5616, 5.2713], [3.357, 4.5534, 1.0543], [4.5308, 6.5704, 9.4894], [1.111, 7.2054, 11.5984], [3.424, 7.2077, 7.3813], [2.2656, 5.201, 9.4917], [5.6888, 4.5637, 11.5982], [3.3699, 4.5609, 7.3804], [2.2649, 10.4902, 3.1622], [-1.161, 11.13, 5.2713], [1.1727, 11.138, 1.0544], [-0.0021, 9.1238, 3.1625], [3.4227, 8.4839, 5.2732], [1.105, 8.4829, 1.0549], [2.2639, 10.4905, 9.4916], [-1.1592, 11.1277, 11.5982], [1.1597, 11.1307, 7.3804], [-0.0013, 9.1211, 9.4895], [3.4186, 8.486, 11.5984], [1.1056, 8.4839, 7.3813], [11.3761, 2.5633, 3.1122], [7.9071, 3.2818, 5.2693], [10.2192, 3.2706, 1.0328], [9.0724, 1.2747, 3.1574], [12.4938, 0.6446, 5.2648], [10.186, 0.6502, 1.0543], [11.3349, 2.6518, 9.4962], [7.9035, 3.2825, 11.5971], [10.222, 3.2795, 7.385], [9.0624, 1.2765, 9.4836], [12.4377, 0.7242, 11.6484], [10.1681, 0.6401, 7.3804], [9.0611, 6.5679, 3.162], [5.6376, 7.2083, 5.271], [7.9517, 7.2062, 1.0543], [6.8004, 5.1951, 3.1601], [10.2202, 4.5514, 5.2723], [7.9123, 4.5552, 1.0494], [9.0611, 6.5667, 9.4899], [5.6343, 7.2145, 11.6006], [7.9529, 7.2069, 7.3803], [6.7964, 5.201, 9.4897], [10.2244, 4.5526, 11.5916], [7.9024, 4.5609, 7.3782], [6.7901, 10.5011, 3.1692], [3.3718, 11.133, 5.2772], [5.6771, 11.1373, 1.0759], [4.5297, 9.1262, 3.1637], [7.9527, 8.4867, 5.2707], [5.6362, 8.4974, 1.0592], [6.7867, 10.4981, 9.4884], [3.3751, 11.1423, 11.6032], [5.6862, 11.1357, 7.3758], [4.5307, 9.1296, 9.4913], [7.9535, 8.4861, 11.5987], [5.6361, 8.4861, 7.3825], [1.1327, 1.9589, 5.2746], [2.2524, 0.0172, 3.1527], [-1.1325, 1.9614, 7.3804], [1.1407, 1.9654, 11.5808], [2.2631, -0.0001, 9.4867], [-3.3888, 5.8695, 1.0543], [-1.1333, 5.8829, 5.274], [0.0078, 3.928, 3.1801], [-3.3974, 5.8844, 7.3804], [-1.1238, 5.8649, 11.6081], [-0.0022, 3.9244, 9.4863], [-5.6709, 9.8221, 1.0543], [-3.401, 9.8097, 5.2696], [-2.2674, 7.8506, 3.1632], [-5.6622, 9.8072, 7.3804], [-3.3945, 9.8026, 11.5975], [-2.2647, 7.8414, 9.4911], [3.4039, 1.9638, 1.0579], [5.6622, 1.9614, 5.272], [6.7896, -0.003, 3.1614], [3.3975, 1.9616, 7.3814], [5.6621, 1.9614, 11.5978], [6.7922, -0.0004, 9.4887], [1.1378, 5.8888, 1.0507], [3.3988, 5.8862, 5.272], [4.5348, 3.9259, 3.1614], [1.1326, 5.8845, 7.3794], [3.4024, 5.8871, 11.5994], [4.532, 3.9232, 9.4887], [-1.1349, 9.8058, 1.0543], [1.1309, 9.8054, 5.272], [2.2649, 7.8458, 3.1629], [-1.1336, 9.8066, 7.3804], [1.1273, 9.8043, 11.5994], [2.2648, 7.8457, 9.4887], [7.9204, 1.9589, 1.0579], [10.1917, 1.964, 5.2745], [11.3167, -0.0052, 3.18], [7.9267, 1.9613, 7.3814], [10.1835, 1.9572, 11.5808], [11.3264, -0.0016, 9.4861], [5.6646, 5.8857, 1.0543], [7.9307, 5.8819, 5.2696], [9.0721, 3.9057, 3.1526], [5.6632, 5.885, 7.3804], [7.9241, 5.8889, 11.5975], [9.0611, 3.9229, 9.4867], [3.3919, 9.8027, 1.0507], [5.663, 9.8087, 5.274], [6.7972, 7.8409, 3.1632], [3.397, 9.8071, 7.3794], [5.6534, 9.8266, 11.6081], [6.7943, 7.8501, 9.4911]]}}, {"defect": "Si on V's site", "stoichiometric": {"effective formation energy, eV": {"r²SCAN": 3.48, "PBEsol": 3.26, "RPBE": 3.21}, "log10 of its share of the sites at 400 °C": {"r²SCAN": -23.7, "PBEsol": -22.1, "RPBE": -21.6}}, "0.2 at.% more Si": {"effective formation energy, eV": {"r²SCAN": 0.35, "PBEsol": 0.1, "RPBE": 0.33}, "log10 of its share of the sites at 400 °C": {"r²SCAN": -5.6, "PBEsol": -3.9, "RPBE": -5.5}}, "0.2 at.% more V": {"effective formation energy, eV": {"r²SCAN": 5.55, "PBEsol": 5.35, "RPBE": 5.12}, "log10 of its share of the sites at 400 °C": {"r²SCAN": -35.8, "PBEsol": -34.3, "RPBE": -32.6}}, "r²SCAN relaxation volume": 3.5, "in r²SCAN": {"parts": [{"part": "Si on V's site", "neighbours": {"Si": "1 at 2.43, 2 at 2.47, 2 at 2.51, 2 at 2.64, 2 at 2.87", "V": "2 at 2.77"}, "Bader charge": -0.05, "Bader volume": 13.4}]}, "structure": {"elements, in order": "Si109V53", "positions": [[2.2713, 2.6637, 3.169], [-1.1377, 3.2937, 5.3027], [1.1879, 3.3014, 1.0544], [-0.0018, 1.3682, 3.1751], [3.4185, 0.6415, 5.2697], [1.1313, 0.6685, 1.0244], [2.2803, 2.6527, 9.4813], [-1.0805, 3.2376, 11.5854], [1.1684, 3.2896, 7.3803], [0.019, 1.2909, 9.458], [3.4262, 0.641, 11.5923], [1.1115, 0.6389, 7.3736], [0.003, 6.5695, 3.1685], [-3.4247, 7.2093, 5.2734], [-1.1092, 7.1944, 1.0588], [-2.2556, 5.2134, 3.1715], [1.1723, 4.571, 5.2794], [-1.1203, 4.5687, 1.0844], [0.0003, 6.5626, 9.4911], [-3.4189, 7.1975, 11.5997], [-1.1042, 7.2104, 7.3833], [-2.2549, 5.1937, 9.4942], [1.1777, 4.5585, 11.5917], [-1.1557, 4.5657, 7.3871], [-2.276, 10.4973, 3.164], [-5.6893, 11.1416, 5.2665], [-3.3837, 11.1339, 1.0498], [-4.5361, 9.1319, 3.1611], [-1.1096, 8.4843, 5.273], [-3.4244, 8.4841, 1.0543], [-2.2663, 10.4886, 9.4879], [-5.6722, 11.1317, 11.5893], [-3.367, 11.1298, 7.3776], [-4.5281, 9.1211, 9.4875], [-1.1064, 8.4722, 11.5969], [-3.4197, 8.4865, 7.3804], [6.785, 2.6509, 3.1697], [3.3817, 3.2889, 5.2757], [5.6789, 3.2795, 1.0548], [4.5249, 1.2849, 3.1666], [7.9436, 0.6361, 5.2782], [5.6168, 0.6394, 1.056], [6.8012, 2.6433, 9.4917], [3.3812, 3.2861, 11.5963], [5.6961, 3.2849, 7.383], [4.5365, 1.2769, 9.4866], [7.9511, 0.6209, 11.601], [5.639, 0.6378, 7.3811], [4.5309, 6.5757, 3.1641], [1.1089, 7.2129, 5.2743], [3.4144, 7.2013, 1.0539], [2.2712, 5.208, 3.1644], [5.6908, 4.5644, 5.2771], [3.3696, 4.5609, 1.0543], [4.5338, 6.5691, 9.4838], [1.1105, 7.1995, 11.5942], [3.4281, 7.2131, 7.378], [2.2746, 5.2071, 9.485], [5.6956, 4.5591, 11.5968], [3.3791, 4.566, 7.3803], [2.2479, 10.4981, 3.1601], [-1.1657, 11.1298, 5.274], [1.0694, 11.0786, 1.0545], [-0.0092, 9.1219, 3.1659], [3.4246, 8.491, 5.2693], [1.0972, 8.4677, 1.0528], [2.2583, 10.4844, 9.483], [-1.1641, 11.1229, 11.595], [1.1593, 11.1302, 7.3806], [-0.0033, 9.1171, 9.4869], [3.4236, 8.4736, 11.5912], [1.1071, 8.4872, 7.3798], [11.326, 2.6688, 3.2243], [7.9, 3.2838, 5.2794], [10.1074, 3.312, 1.0504], [9.0344, 1.2943, 3.1826], [12.4795, 0.644, 5.2655], [9.9585, 0.5191, 1.0545], [11.3276, 2.6398, 9.4952], [7.9045, 3.2774, 11.6015], [10.2227, 3.2817, 7.3879], [9.0697, 1.2769, 9.5], [12.5044, 0.6287, 11.5365], [10.1607, 0.6356, 7.3805], [9.0576, 6.5713, 3.1639], [5.6397, 7.2122, 5.2708], [7.9508, 7.2058, 1.0543], [6.7919, 5.2061, 3.1712], [10.2198, 4.5593, 5.2804], [7.8754, 4.5624, 1.0589], [9.0617, 6.5635, 9.492], [5.6399, 7.202, 11.5897], [7.9559, 7.2085, 7.3804], [6.8013, 5.201, 9.49], [10.2355, 4.5335, 11.5934], [7.9071, 4.5623, 7.3842], [6.7786, 10.5203, 3.1674], [3.3754, 11.1388, 5.2611], [5.6567, 11.0204, 1.0583], [4.5253, 9.1293, 3.1594], [7.9498, 8.4886, 5.2688], [5.6237, 8.4622, 1.0498], [6.7938, 10.494, 9.4804], [3.3737, 11.1001, 11.5786], [5.6886, 11.1349, 7.3729], [4.5293, 9.1226, 9.4815], [7.955, 8.4816, 11.5969], [5.6399, 8.4893, 7.3766], [-1.5293, 1.7325, 1.054], [1.1421, 1.9686, 5.284], [2.2447, 0.0248, 3.1492], [-1.131, 1.9621, 7.3803], [1.1531, 1.9727, 11.5629], [2.268, -0.0001, 9.4807], [-3.386, 5.8576, 1.0543], [-1.1312, 5.8868, 5.28], [0.0196, 3.9351, 3.1979], [-3.3938, 5.8855, 7.3849], [-1.1208, 5.8546, 11.6116], [0.0113, 3.9277, 9.4765], [-5.6799, 9.8306, 1.0544], [-3.4039, 9.8105, 5.2699], [-2.2696, 7.8505, 3.1637], [-5.6593, 9.8095, 7.3759], [-3.3954, 9.801, 11.5971], [-2.265, 7.8385, 9.4909], [3.4026, 1.9684, 1.0561], [5.66, 1.9623, 5.2759], [6.778, 0.0001, 3.1698], [3.4038, 1.9629, 7.3807], [5.6667, 1.9579, 11.5985], [6.7967, 0.0001, 9.4909], [1.141, 5.8857, 1.0525], [3.4033, 5.8908, 5.2728], [4.5362, 3.9328, 3.1659], [1.1371, 5.889, 7.38], [3.4094, 5.8852, 11.5949], [4.5387, 3.9249, 9.488], [-1.1522, 9.796, 1.0544], [1.1333, 9.8087, 5.2702], [2.2637, 7.8513, 3.1625], [-1.1321, 9.8073, 7.3805], [1.1244, 9.793, 11.5912], [2.2649, 7.8435, 9.485], [7.8963, 1.9469, 1.0581], [10.1865, 1.9633, 5.2827], [11.3053, 0.052, 3.1182], [7.9307, 1.96, 7.3858], [10.2278, 1.9191, 11.6429], [11.3236, -0.0056, 9.4783], [5.6595, 5.8829, 1.0544], [7.9309, 5.8836, 5.2732], [9.0604, 3.9246, 3.1725], [5.668, 5.8876, 7.3804], [7.9339, 5.8789, 11.6013], [9.0664, 3.9212, 9.4947], [3.3691, 9.7879, 1.0508], [5.6639, 9.8138, 5.2661], [6.793, 7.8543, 3.1595], [3.3979, 9.8109, 7.3752], [5.6643, 9.8072, 11.5883], [6.7963, 7.8496, 9.4876]]}}, {"defect": "V on Si's site", "stoichiometric": {"effective formation energy, eV": {"r²SCAN": 2.08, "PBEsol": 2.09, "RPBE": 1.91}, "log10 of its share of the sites at 400 °C": {"r²SCAN": -14.8, "PBEsol": -14.9, "RPBE": -13.7}}, "0.2 at.% more Si": {"effective formation energy, eV": {"r²SCAN": 5.21, "PBEsol": 5.25, "RPBE": 4.79}, "log10 of its share of the sites at 400 °C": {"r²SCAN": -33.0, "PBEsol": -33.1, "RPBE": -29.8}}, "0.2 at.% more V": {"effective formation energy, eV": {"r²SCAN": 0.0, "PBEsol": 0.0, "RPBE": 0.0}, "log10 of its share of the sites at 400 °C": {"r²SCAN": -2.7, "PBEsol": -2.7, "RPBE": -2.7}}, "r²SCAN relaxation volume": 2.6, "in r²SCAN": {"parts": [{"part": "V on Si's site", "neighbours": {"V": "3 at 2.50, 2 at 2.68", "Si": "2 at 2.52, 2 at 2.56, 1 at 2.67, 2 at 2.99"}, "Bader charge": 0.68, "Bader volume": 10.4}]}, "structure": {"elements, in order": "Si107V55", "positions": [[-1.1627, 3.2806, 5.2773], [1.1552, 3.2771, 1.0474], [0.0014, 1.299, 3.1755], [3.3983, 0.6871, 5.2664], [1.1315, 0.6876, 1.0597], [2.2652, 2.6513, 9.4891], [-1.1603, 3.2833, 11.5916], [1.1615, 3.2968, 7.3975], [-0.0016, 1.2798, 9.4914], [3.4229, 0.6346, 11.5769], [1.1071, 0.6343, 7.4013], [0.0049, 6.5644, 3.162], [-3.4224, 7.2082, 5.2706], [-1.1055, 7.2057, 1.0546], [-2.2614, 5.1966, 3.1598], [1.1647, 4.5391, 5.2562], [-1.1599, 4.5596, 1.0421], [0.0003, 6.5692, 9.4865], [-3.4232, 7.2073, 11.5975], [-1.1069, 7.2065, 7.3782], [-2.2656, 5.201, 9.488], [1.1614, 4.5604, 11.6014], [-1.159, 4.564, 7.38], [-2.2596, 10.4969, 3.16], [-5.6971, 11.1292, 5.2877], [-3.3626, 11.1294, 1.0381], [-4.53, 9.125, 3.1629], [-1.1082, 8.4861, 5.2695], [-3.4231, 8.4879, 1.0527], [-2.2667, 10.4913, 9.4832], [-5.6878, 11.1369, 11.6038], [-3.3715, 11.1363, 7.3743], [-4.5295, 9.1229, 9.4889], [-1.1067, 8.485, 11.596], [-3.4235, 8.4877, 7.3793], [6.7961, 2.6426, 3.1626], [3.3742, 3.2767, 5.2785], [5.6922, 3.2809, 1.0488], [4.528, 1.2988, 3.1507], [7.9537, 0.6375, 5.272], [5.642, 0.6382, 1.0476], [6.798, 2.6455, 9.4895], [3.3686, 3.2972, 11.5808], [5.6904, 3.2829, 7.3868], [4.532, 1.2798, 9.4869], [7.9529, 0.6393, 11.5976], [5.6356, 0.6379, 7.3815], [4.5244, 6.5643, 3.164], [1.1029, 7.2056, 5.2698], [3.4267, 7.2061, 1.0562], [2.2648, 5.1511, 3.163], [5.6895, 4.5591, 5.2841], [3.365, 4.5394, 1.0699], [4.53, 6.5691, 9.4916], [1.108, 7.2089, 11.5952], [3.4221, 7.2085, 7.383], [2.2652, 5.2079, 9.4891], [5.6891, 4.5644, 11.5982], [3.3687, 4.56, 7.3768], [2.2647, 10.4918, 3.1631], [-1.1658, 11.1358, 5.2702], [1.1598, 11.1307, 1.0552], [0.001, 9.1215, 3.1629], [3.4205, 8.4869, 5.2728], [1.109, 8.4873, 1.0533], [2.2652, 10.4916, 9.4892], [-1.1577, 11.1279, 11.5909], [1.159, 11.1282, 7.3793], [-0.0002, 9.1241, 9.4873], [3.4246, 8.485, 11.6001], [1.1054, 8.4845, 7.378], [11.3224, 2.6427, 3.1637], [7.9034, 3.2844, 5.2714], [10.2155, 3.285, 1.0548], [9.0593, 1.278, 3.1632], [12.4769, 0.6378, 5.2788], [10.1652, 0.638, 1.0543], [11.3216, 2.6456, 9.4889], [7.8999, 3.2845, 11.5986], [10.2195, 3.2841, 7.3797], [9.0599, 1.2776, 9.4892], [12.4839, 0.6384, 11.5968], [10.1665, 0.6388, 7.3808], [9.0593, 6.5691, 3.1629], [5.6351, 7.2053, 5.2713], [7.9519, 7.2087, 1.0552], [6.7907, 5.1966, 3.1662], [10.219, 4.5627, 5.2717], [7.8998, 4.5632, 1.0544], [9.0598, 6.5693, 9.489], [5.637, 7.2069, 11.5999], [7.9532, 7.207, 7.3804], [6.7959, 5.2009, 9.4901], [10.2172, 4.5628, 11.5977], [7.9023, 4.5624, 7.3805], [6.789, 10.4969, 3.166], [3.3698, 11.1303, 5.2711], [5.6954, 11.1363, 1.0559], [4.5284, 9.1215, 3.1631], [7.9527, 8.4876, 5.2731], [5.6377, 8.4866, 1.0565], [6.7971, 10.4913, 9.4949], [3.371, 11.1286, 11.599], [5.6877, 11.1275, 7.3874], [4.5306, 9.124, 9.4909], [7.9536, 8.4881, 11.5986], [5.6368, 8.4846, 7.3821], [-1.1506, 1.9594, 1.0439], [1.1116, 1.9631, 5.3267], [2.2647, -0.0139, 3.163], [-1.1316, 1.961, 7.3879], [1.1318, 1.9628, 11.581], [2.2652, -0.0013, 9.489], [-3.3981, 5.8861, 1.0552], [-1.1319, 5.8831, 5.2699], [-0.0085, 3.9111, 3.1448], [-3.3978, 5.8852, 7.3799], [-1.1305, 5.884, 11.5958], [-0.0014, 3.9291, 9.4909], [-5.664, 9.8129, 1.0537], [-3.3958, 9.8124, 5.2721], [-2.2647, 7.8475, 3.16], [-5.6615, 9.8058, 7.3846], [-3.3978, 9.8061, 11.5933], [-2.2643, 7.8459, 9.4874], [3.418, 1.9634, 0.9996], [5.6801, 1.959, 5.2824], [6.7904, 0.0028, 3.1641], [3.3983, 1.9623, 7.3972], [5.6617, 1.9614, 11.5905], [6.7972, -0.0014, 9.4859], [1.1376, 5.8917, 1.0534], [3.392, 5.8912, 5.2727], [4.5377, 3.911, 3.1814], [1.1329, 5.8872, 7.3774], [3.3972, 5.8876, 11.6008], [4.5318, 3.929, 9.4873], [-1.1296, 9.807, 1.0542], [1.1314, 9.8084, 5.2695], [2.2647, 7.8355, 3.163], [-1.1341, 9.8069, 7.3777], [1.1313, 9.8084, 11.5962], [2.2652, 7.8479, 9.4891], [7.9308, 1.9631, 1.0546], [10.1881, 1.9626, 5.2717], [11.3282, 0.0028, 3.1622], [7.9267, 1.9612, 7.3797], [10.1927, 1.9616, 11.5988], [11.3226, -0.0015, 9.4924], [5.6614, 5.8835, 1.0561], [7.9277, 5.8857, 5.2708], [9.0593, 3.9262, 3.1631], [5.6607, 5.8836, 7.3823], [7.928, 5.8856, 11.5981], [9.0598, 3.9236, 9.4891], [3.3982, 9.8089, 1.0566], [5.6592, 9.8067, 5.2718], [6.794, 7.8475, 3.1659], [3.3988, 9.808, 7.3821], [5.6642, 9.8074, 11.6005], [6.7946, 7.8459, 9.4906], [2.2647, 2.486, 3.1628]]}}, {"defect": "Si interstitial", "stoichiometric": {"effective formation energy, eV": {"r²SCAN": 4.56, "PBEsol": 4.64, "RPBE": 4.33}, "log10 of its share of the sites at 400 °C": {"r²SCAN": -32.1, "PBEsol": -32.7, "RPBE": -30.4}}, "0.2 at.% more Si": {"effective formation energy, eV": {"r²SCAN": 3.52, "PBEsol": 3.59, "RPBE": 3.38}, "log10 of its share of the sites at 400 °C": {"r²SCAN": -26.0, "PBEsol": -26.7, "RPBE": -25.0}}, "0.2 at.% more V": {"effective formation energy, eV": {"r²SCAN": 5.25, "PBEsol": 5.34, "RPBE": 4.97}, "log10 of its share of the sites at 400 °C": {"r²SCAN": -36.1, "PBEsol": -36.8, "RPBE": -34.0}}, "r²SCAN relaxation volume": 20.5, "in r²SCAN": {"parts": [{"part": "Si interstitial", "neighbours": {"Si": "4 at 2.17", "V": "4 at 2.50"}}]}, "structure": {"elements, in order": "Si109V54", "positions": [[2.3564, 2.7112, 3.1767], [-1.1566, 3.2902, 5.2764], [1.1813, 3.3198, 1.019], [0.0001, -0.0002, 4.2176], [3.5264, 0.6854, 5.2581], [1.1397, 0.6055, 0.9897], [2.2699, 2.6496, 9.4932], [-1.1593, 3.3058, 11.5824], [1.1667, 3.2949, 7.3813], [-0.0049, 1.2844, 9.5172], [3.4296, 0.6411, 11.5937], [1.0941, 0.6845, 7.4452], [-0.006, 6.5781, 3.1605], [-3.4207, 7.1994, 5.2734], [-1.1085, 7.2089, 1.0507], [-2.2702, 5.2067, 3.1613], [1.1652, 4.5655, 5.2758], [-1.1696, 4.5744, 1.042], [0.0021, 6.57, 9.4879], [-3.4201, 7.203, 11.5965], [-1.1058, 7.2044, 7.384], [-2.2667, 5.2055, 9.4903], [1.1559, 4.5781, 11.5806], [-1.1606, 4.5714, 7.3823], [-2.2583, 10.4951, 3.1589], [-5.2387, 11.0855, 5.5602], [-3.3582, 11.1317, 1.0535], [-4.5239, 9.1225, 3.1583], [-1.1009, 8.4745, 5.2742], [-3.4163, 8.4779, 1.0525], [-2.2519, 10.4807, 9.5063], [-5.6848, 11.1223, 11.5698], [-3.3288, 11.1319, 7.4158], [-4.5114, 9.1118, 9.5045], [-1.1039, 8.4856, 11.5989], [-3.4179, 8.4687, 7.3927], [6.8015, 2.6478, 3.1597], [3.3927, 3.3017, 5.2968], [5.6927, 3.285, 1.0515], [4.5555, 1.2874, 3.1379], [7.9275, 0.6499, 5.2722], [5.6431, 0.6395, 1.0453], [6.792, 2.6474, 9.4918], [3.3726, 3.2893, 11.5946], [5.6913, 3.2876, 7.3831], [4.535, 1.2761, 9.4924], [7.9509, 0.6381, 11.5995], [5.649, 0.6462, 7.3838], [4.5265, 6.5402, 3.1624], [1.1009, 7.2023, 5.2749], [3.4105, 7.1995, 1.0508], [2.268, 5.2283, 3.1625], [5.6938, 4.5664, 5.2749], [3.3839, 4.5691, 1.0509], [4.5281, 6.5666, 9.4873], [1.1058, 7.2103, 11.595], [3.4192, 7.2013, 7.3895], [2.2665, 5.202, 9.4873], [5.6887, 4.5584, 11.5949], [3.3754, 4.5675, 7.3894], [2.2389, 10.4814, 3.1379], [-1.1327, 11.1187, 5.2722], [1.1513, 11.1291, 1.0453], [-0.0069, 9.121, 3.1597], [3.4018, 8.467, 5.2969], [1.1017, 8.4836, 1.0515], [2.2596, 10.4926, 9.4923], [-1.1563, 11.1305, 11.5995], [1.1457, 11.1226, 7.3838], [0.0025, 9.1213, 9.4919], [3.4219, 8.4793, 11.5945], [1.1032, 8.4811, 7.3832], [11.3183, 2.6465, 3.1582], [7.8956, 3.2941, 5.2741], [10.2108, 3.2907, 1.0524], [9.0529, 1.2736, 3.1589], [12.0338, 0.684, 5.5599], [10.1526, 0.637, 1.0534], [11.3059, 2.6569, 9.5045], [7.8984, 3.2831, 11.5988], [10.2126, 3.3001, 7.3926], [9.0465, 1.288, 9.5062], [12.4793, 0.6465, 11.5697], [10.1235, 0.6369, 7.4156], [9.0648, 6.5621, 3.1612], [5.6294, 7.2032, 5.2757], [7.9642, 7.1941, 1.0419], [6.8005, 5.1906, 3.1604], [10.2152, 4.5695, 5.2734], [7.9029, 4.5597, 1.0505], [9.0612, 6.5633, 9.4902], [5.6386, 7.1906, 11.5806], [7.9553, 7.1976, 7.3822], [6.7924, 5.1987, 9.4879], [10.2146, 4.5656, 11.5965], [7.9003, 4.5643, 7.3839], [6.6082, 10.0797, 2.8747], [3.2686, 11.0834, 5.258], [5.6551, 11.1634, 0.9895], [4.438, 9.0573, 3.1767], [7.9509, 8.479, 5.2763], [5.613, 8.4488, 1.0189], [6.7994, 10.4843, 9.5172], [3.365, 11.1276, 11.5937], [5.7003, 11.0842, 7.445], [4.5246, 9.1191, 9.4931], [7.9538, 8.4628, 11.5824], [5.6279, 8.4739, 7.3812], [0.1858, 1.689, 2.8751], [1.1613, 1.9445, 5.2783], [2.2646, 0.0339, 3.1567], [-1.1274, 1.9968, 7.443], [1.133, 1.9694, 11.5929], [2.2721, -0.0035, 9.494], [-3.3974, 5.8843, 1.0534], [-1.1359, 5.8849, 5.275], [0.0028, 3.9967, 3.1568], [-3.3973, 5.8844, 7.3812], [-1.1336, 5.8918, 11.5928], [-0.001, 3.9243, 9.4845], [-5.6295, 9.7938, 0.992], [-3.3319, 9.7728, 5.2778], [-2.2663, 7.8427, 3.1597], [-5.6671, 9.7721, 7.4429], [-3.3967, 9.8056, 11.6025], [-2.259, 7.8412, 9.4941], [3.4036, 1.9666, 1.0437], [5.6746, 1.9661, 5.272], [6.7946, 0.0, 3.1568], [3.4049, 1.9644, 7.3911], [5.6611, 1.9619, 11.5979], [6.7946, 0.0, 9.4947], [1.1331, 5.8863, 1.0479], [3.3974, 5.8843, 5.2778], [4.5398, 3.9312, 3.1625], [1.1326, 5.8826, 7.3827], [3.3973, 5.8843, 11.5921], [4.5296, 3.9218, 9.489], [-1.1341, 9.8083, 1.052], [1.12, 9.8026, 5.2721], [2.2548, 7.8374, 3.1625], [-1.1303, 9.807, 7.3868], [1.1334, 9.8067, 11.5979], [2.2649, 7.8469, 9.489], [7.9286, 1.9604, 1.052], [10.1266, 1.9959, 5.2778], [11.3247, -0.0339, 3.1563], [7.925, 1.9619, 7.3867], [10.1912, 1.963, 11.6024], [11.3172, 0.0035, 9.4939], [5.6614, 5.8823, 1.0479], [7.9304, 5.884, 5.275], [9.0608, 3.9261, 3.1596], [5.6621, 5.8862, 7.3826], [7.9281, 5.8768, 11.5927], [9.0535, 3.9276, 9.494], [3.391, 9.8021, 1.0437], [5.6331, 9.8243, 5.2779], [6.7917, 7.7719, 3.1567], [3.3896, 9.8044, 7.3911], [5.6615, 9.7993, 11.593], [6.7956, 7.8443, 9.4844], [-1.1654, 1.9748, 0.992]]}}, {"defect": "V interstitial", "stoichiometric": {"effective formation energy, eV": {"r²SCAN": 5.71, "PBEsol": 5.59, "RPBE": 5.33}, "log10 of its share of the sites at 400 °C": {"r²SCAN": -39.9, "PBEsol": -39.0, "RPBE": -37.1}}, "0.2 at.% more Si": {"effective formation energy, eV": {"r²SCAN": 7.79, "PBEsol": 7.69, "RPBE": 7.25}, "log10 of its share of the sites at 400 °C": {"r²SCAN": -52.0, "PBEsol": -51.2, "RPBE": -47.9}}, "0.2 at.% more V": {"effective formation energy, eV": {"r²SCAN": 4.32, "PBEsol": 4.2, "RPBE": 4.05}, "log10 of its share of the sites at 400 °C": {"r²SCAN": -31.8, "PBEsol": -30.9, "RPBE": -29.8}}, "r²SCAN relaxation volume": 21.1, "in r²SCAN": {"parts": [{"part": "V interstitial", "neighbours": {"Si": "2 at 2.08, 4 at 2.48", "V": "2 at 2.40"}, "Bader charge": 0.08, "Bader volume": 10.5}], "other atoms far off any site, with that distance": [["Si", 0.8], ["Si", 0.8]]}, "structure": {"elements, in order": "Si108V55", "positions": [[-1.1924, 3.2743, 5.2916], [1.091, 3.2695, 1.0782], [-0.1142, 1.2368, 3.1775], [3.4323, 0.6021, 5.265], [1.0971, 0.6008, 1.0606], [2.2648, 2.6497, 9.4893], [-1.1585, 3.2785, 11.5951], [1.1628, 3.2882, 7.364], [0.0055, 1.2818, 9.4977], [3.422, 0.6399, 11.591], [1.1076, 0.6399, 7.3876], [-0.1129, 6.6085, 3.1484], [-3.4246, 7.2014, 5.2725], [-1.125, 7.2219, 1.0257], [-2.3078, 5.1997, 3.1579], [1.0913, 4.5763, 5.2481], [-1.1924, 4.5715, 1.0342], [0.0056, 6.5637, 9.4804], [-3.4236, 7.2039, 11.5869], [-1.1019, 7.2076, 7.3752], [-2.2619, 5.1996, 9.4869], [1.1626, 4.5577, 11.6146], [-1.1582, 4.567, 7.3829], [-2.2436, 10.4397, 3.1523], [-5.7145, 11.1001, 5.2985], [-3.3443, 11.0996, 1.0276], [-4.5293, 9.0332, 3.1629], [-1.113, 8.4892, 5.2677], [-3.4215, 8.4741, 1.0365], [-2.2661, 10.4917, 9.48], [-5.6819, 11.1227, 11.5952], [-3.3777, 11.1233, 7.3827], [-4.5298, 9.118, 9.4891], [-1.1073, 8.4872, 11.576], [-3.4212, 8.4806, 7.3813], [6.8377, 2.6457, 3.1577], [3.4395, 3.2697, 5.2476], [5.7228, 3.2741, 1.0342], [4.6407, 1.2378, 3.1489], [7.9548, 0.6448, 5.2724], [5.6549, 0.6236, 1.0263], [6.7911, 2.646, 9.4871], [3.367, 3.2879, 11.6148], [5.6879, 3.2791, 7.3828], [4.5237, 1.2819, 9.4807], [7.9533, 0.6412, 11.5869], [5.6316, 0.6386, 7.3753], [4.6423, 6.6087, 3.1772], [1.0973, 7.2445, 5.2651], [3.4324, 7.2444, 1.0609], [2.2636, 6.0032, 3.1646], [5.7228, 4.572, 5.2916], [3.4392, 4.5768, 1.0782], [4.524, 6.5637, 9.4976], [1.1075, 7.2053, 11.5908], [3.4222, 7.2063, 7.3877], [2.2648, 5.196, 9.4892], [5.688, 4.5669, 11.5952], [3.3668, 4.5578, 7.3638], [2.265, 10.5817, 3.1629], [-1.1518, 11.1259, 5.2678], [1.1568, 11.1396, 1.0365], [-0.0203, 9.1751, 3.1522], [3.4503, 8.5152, 5.2988], [1.08, 8.5137, 1.0277], [2.2646, 10.4963, 9.4892], [-1.1578, 11.127, 11.5763], [1.1563, 11.1344, 7.3815], [0.001, 9.1227, 9.4799], [3.4169, 8.491, 11.5953], [1.113, 8.4917, 7.3828], [11.2814, 2.6465, 3.168], [7.9133, 3.2832, 5.2806], [10.2058, 3.2827, 1.045], [9.0597, 1.304, 3.1629], [12.464, 0.6235, 5.3004], [10.1643, 0.6441, 1.0533], [11.3274, 2.6459, 9.491], [7.9001, 3.285, 11.5896], [10.2186, 3.2854, 7.3886], [9.0592, 1.2809, 9.4891], [12.4871, 0.6378, 11.6027], [10.1656, 0.6418, 7.3912], [9.0598, 6.542, 3.163], [5.6554, 7.2225, 5.2999], [7.955, 7.2011, 1.0534], [6.8379, 5.1995, 3.168], [10.2061, 4.5626, 5.2807], [7.9136, 4.5626, 1.045], [9.0594, 6.5646, 9.4889], [5.6319, 7.2074, 11.6026], [7.9534, 7.2044, 7.3909], [6.7912, 5.1997, 9.491], [10.2186, 4.5603, 11.5895], [7.9004, 4.5607, 7.3885], [6.7743, 10.4394, 3.1738], [3.373, 11.1402, 5.2896], [5.6813, 11.1252, 1.0582], [4.5512, 9.1747, 3.1737], [7.9519, 8.4748, 5.2894], [5.6431, 8.4888, 1.0582], [6.7957, 10.4916, 9.498], [3.3733, 11.1337, 11.5967], [5.6873, 11.1271, 7.4022], [4.5286, 9.1228, 9.4981], [7.9511, 8.4803, 11.5968], [5.6371, 8.4875, 7.402], [2.2597, 1.8433, 3.1603], [-1.1389, 1.9598, 1.0618], [1.095, 1.9598, 5.2599], [2.2658, -0.2925, 3.1633], [-1.1299, 1.9594, 7.3877], [1.1401, 1.959, 11.6191], [2.2648, -0.0017, 9.4891], [-3.409, 5.8847, 1.0375], [-1.1383, 5.8857, 5.264], [-0.135, 3.923, 3.163], [-3.3977, 5.8835, 7.3857], [-1.1301, 5.8863, 11.5901], [0.0065, 3.9228, 9.4892], [-5.6665, 9.7955, 1.0524], [-3.3929, 9.796, 5.2738], [-2.2707, 7.8434, 3.1569], [-5.6643, 9.8039, 7.3924], [-3.3952, 9.8037, 11.5858], [-2.2634, 7.8409, 9.4821], [3.4348, 1.9599, 1.0662], [5.6685, 1.9605, 5.2638], [6.8007, 0.0026, 3.1569], [3.3893, 1.9596, 7.359], [5.6594, 1.959, 11.5905], [6.7928, 0.0047, 9.4823], [1.0952, 5.8858, 1.0666], [3.4351, 5.8864, 5.26], [4.666, 3.923, 3.1629], [1.1404, 5.8866, 7.359], [3.3895, 5.8863, 11.619], [4.5231, 3.9229, 9.4893], [-1.1323, 9.8069, 1.0265], [1.1284, 9.819, 5.2737], [2.2655, 8.139, 3.163], [-1.1324, 9.8074, 7.3761], [1.1301, 9.8102, 11.5858], [2.2647, 7.8473, 9.4891], [7.939, 1.9606, 1.0375], [10.1803, 1.9609, 5.2884], [11.3182, 0.0021, 3.169], [7.9274, 1.9625, 7.3858], [10.1913, 1.962, 11.5921], [11.3258, 0.0047, 9.4958], [5.6689, 5.8858, 1.062], [7.9393, 5.8851, 5.2884], [9.0598, 3.923, 3.1629], [5.6595, 5.8867, 7.3876], [7.9276, 5.8832, 11.5921], [9.0593, 3.9228, 9.4891], [3.4017, 9.8187, 1.0522], [5.6625, 9.8075, 5.2996], [6.8014, 7.8437, 3.169], [3.3995, 9.8108, 7.3925], [5.6621, 9.807, 11.6018], [6.7931, 7.8409, 9.4957], [2.266, 3.9234, 3.1631]]}}], "run_times": ["r²SCAN relaxation of the crystal, and its stresses in each functional, in our DFT code (9 atoms): 49 s on 16 vCPUs (AMD EPYC).", "r²SCAN relaxation in our DFT code (162 atoms): 15 s on 16 vCPUs (AMD EPYC).", "r²SCAN single point, with a search for lower electronic states, in our DFT code, 7 runs (161 to 163 atoms): 31 to 78 s each on one H200.", "PBEsol single point, with a search for lower electronic states, in our DFT code, 7 runs (161 to 163 atoms): 17 to 25 s each on one H200.", "RPBE single point, with a search for lower electronic states, in our DFT code, 7 runs (161 to 163 atoms): 20 to 28 s each on one H200.", "r²SCAN vibrations in our DFT code, 8 runs (161 to 163 atoms): 15 to 703 s each on one H200.", "search for forms on a learned potential, 6 runs (161 to 163 atoms): 41 to 345 s each on 16 vCPUs (AMD EPYC, Intel Xeon).", "r²SCAN single points on proposed structures in our DFT code, 6 runs (161 to 163 atoms): 7 to 15 s each on one H200.", "r²SCAN relaxation in our DFT code, 7 runs (161 to 163 atoms): 9 to 14 s each on one H200."]}